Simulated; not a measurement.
{"material": "amorphous Si₆₁Al₂₂Y₁₇ oxide", "family": "silicate, aluminate and oxynitride glasses", "design": {"Al": 22, "Mg": 0, "Sr": 0, "La": 0, "Y": 17, "Sc": 0, "Ta": 0, "Ti": 0, "nitrogen": 0}, "nominal_atomic_percent": {"Si": 21.75, "Al": 7.84, "Y": 6.06, "O": 64.35}, "method": "One small cell of this glass, which a learned potential quenched from the melt. r²SCAN in the DFT code relaxed the atoms without spin, in a cell whose volume the potential had set, and HSE06 was run on the result. A gap lies between a cell's highest filled and lowest empty levels at Γ, so tail and defect states count. The formation energy is from the elements' crystals and O₂ and N₂ molecules, with no correction. The quench is many orders of magnitude faster than any real melt's, and the glass has no hydrogen or pores, so a deposited film may be denser or lighter. This composition may crystallise or unmix when it is really melted.", "check_against_measurements": "None of these values has been checked against measurements.", "atoms_in_the_cell": {"Al": 6, "O": 52, "Si": 17, "Y": 6}, "shows_crystalline_order": false, "formation_energy_ev_per_atom": -3.15, "r2scan_gap_ev": 4.531, "hse06_gap_ev": 5.572, "relaxation": {"converged": true, "steps": 8, "energy_change_ev": -0.134, "largest_force_left_ev_per_angstrom": 0.055}, "structure_from_the_learned_potential": {"cubic_cell_side_angstrom": 10.444, "positions_angstrom": {"Al": [[3.859, 6.597, 0.294], [7.189, 9.864, 9.964], [9.217, 0.665, 8.072], [1.527, 2.207, 8.773], [5.21, 0.39, 4.732], [2.031, 9.994, 4.068]], "O": [[4.062, 0.376, 1.121], [6.287, 9.644, 4.093], [5.258, 0.486, 6.485], [7.385, 0.881, 0.488], [9.572, 7.445, 0.694], [5.28, 5.704, 0.646], [2.876, 1.42, 9.462], [1.067, 3.606, 9.877], [2.599, 5.356, 0.308], [3.944, 8.039, 1.259], [0.915, 0.763, 4.617], [8.718, 3.054, 0.647], [10.199, 5.706, 8.615], [3.604, 9.373, 7.835], [0.286, 1.008, 8.86], [5.04, 2.623, 10.271], [9.37, 2.247, 5.399], [8.715, 9.69, 9.046], [8.919, 10.296, 4.172], [6.034, 8.498, 7.206], [9.837, 0.62, 1.353], [5.547, 1.982, 4.085], [8.952, 4.562, 6.561], [1.43, 6.158, 3.725], [8.008, 1.844, 8.026], [1.862, 3.546, 4.118], [2.06, 3.206, 7.389], [7.932, 1.903, 2.848], [8.051, 8.222, 5.433], [5.51, 5.962, 3.336], [1.495, 8.512, 4.968], [3.487, 0.373, 4.528], [7.648, 5.991, 1.611], [1.071, 8.487, 8.339], [8.209, 6.892, 7.432], [4.354, 4.399, 5.337], [7.087, 8.424, 0.477], [6.276, 3.785, 2.196], [9.762, 10.349, 6.55], [5.785, 10.265, 9.051], [8.182, 8.197, 2.871], [2.863, 2.77, 1.276], [3.247, 7.078, 9.077], [7.876, 4.793, 9.095], [3.697, 6.928, 4.966], [6.145, 6.308, 5.816], [2.05, 9.579, 2.371], [2.322, 9.293, 10.272], [7.394, 3.784, 4.59], [0.756, 4.416, 1.868], [9.82, 4.534, 4.087], [1.413, 6.423, 6.378]], "Si": [[2.081, 6.968, 4.982], [6.998, 7.479, 6.465], [6.736, 2.828, 3.436], [4.91, 5.809, 4.854], [8.889, 3.756, 5.17], [3.192, 9.447, 1.256], [0.89, 4.63, 3.527], [3.786, 1.771, 0.278], [2.618, 8.571, 8.803], [5.175, 9.835, 7.644], [6.116, 5.376, 1.957], [9.859, 0.746, 5.133], [1.94, 3.976, 0.786], [7.797, 9.162, 4.081], [8.575, 1.592, 1.383], [8.101, 7.604, 1.388], [8.755, 5.401, 7.906]], "Y": [[0.054, 9.577, 10.418], [3.161, 2.601, 5.416], [9.468, 5.073, 0.325], [6.995, 2.758, 9.572], [10.254, 8.151, 6.657], [1.86, 5.277, 8.224]]}}, "structure_relaxed_by_dft": {"cubic_cell_side_angstrom": 10.444, "positions_angstrom": {"Al": [[3.869, 6.624, 0.287], [7.17, 9.831, 9.951], [9.164, 0.658, 8.066], [1.475, 2.208, 8.79], [5.218, 0.372, 4.725], [2.041, 9.991, 4.055]], "O": [[4.059, 0.4, 1.146], [6.29, 9.624, 4.082], [5.286, 0.497, 6.481], [7.407, 0.896, 0.4], [9.549, 7.389, 0.685], [5.25, 5.67, 0.645], [2.796, 1.42, 9.521], [1.045, 3.635, 9.897], [2.575, 5.395, 0.267], [3.994, 8.057, 1.257], [0.922, 0.748, 4.603], [8.72, 3.048, 0.659], [10.214, 5.728, 8.592], [3.588, 9.391, 7.773], [0.213, 1.034, 8.888], [5.022, 2.589, 10.202], [9.421, 2.253, 5.405], [8.719, 9.663, 9.042], [8.904, 10.323, 4.174], [6.032, 8.487, 7.156], [9.819, 0.607, 1.373], [5.504, 1.998, 4.11], [8.929, 4.541, 6.577], [1.513, 6.134, 3.75], [7.932, 1.804, 7.973], [1.853, 3.516, 4.149], [2.057, 3.206, 7.415], [7.861, 1.843, 2.819], [8.085, 8.228, 5.429], [5.435, 5.965, 3.325], [1.493, 8.506, 4.976], [3.491, 0.361, 4.539], [7.615, 5.983, 1.636], [1.089, 8.502, 8.352], [8.216, 6.897, 7.428], [4.341, 4.441, 5.382], [7.079, 8.418, 0.503], [6.248, 3.777, 2.212], [9.781, 10.347, 6.553], [5.749, 10.196, 9.049], [8.233, 8.211, 2.863], [2.894, 2.827, 1.282], [3.291, 7.112, 9.061], [7.906, 4.815, 9.113], [3.715, 6.974, 5.025], [6.189, 6.295, 5.779], [2.065, 9.552, 2.363], [2.35, 9.314, 10.259], [7.411, 3.748, 4.571], [0.781, 4.44, 1.898], [9.845, 4.571, 4.123], [1.41, 6.426, 6.388]], "Si": [[2.101, 6.978, 5.011], [7.02, 7.481, 6.436], [6.713, 2.806, 3.432], [4.904, 5.836, 4.865], [8.902, 3.751, 5.168], [3.217, 9.455, 1.245], [0.921, 4.628, 3.559], [3.776, 1.783, 0.286], [2.644, 8.598, 8.795], [5.175, 9.819, 7.616], [6.08, 5.364, 1.964], [9.875, 0.736, 5.131], [1.94, 4.003, 0.791], [7.805, 9.163, 4.072], [8.549, 1.571, 1.363], [8.095, 7.581, 1.388], [8.767, 5.413, 7.907]], "Y": [[0.063, 9.621, 10.412], [3.203, 2.608, 5.418], [9.467, 5.054, 0.331], [6.994, 2.762, 9.536], [10.274, 8.151, 6.7], [1.888, 5.259, 8.241]]}}, "run_times": ["a learned potential's quench at 7 K/ps in LAMMPS, 4 melts to a run, 4 runs (401 atoms): 3,207 to 3,321 s each on 4 vCPUs (AMD EPYC).", "a learned potential's quench of 6 small cells in LAMMPS (81 atoms): 237 s on 4 vCPUs (AMD EPYC).", "r²SCAN relaxation, 6 runs (79 to 81 atoms): 31 to 69 s each on 16 vCPUs (AMD EPYC, Intel Xeon).", "r²SCAN single point, 6 runs (79 to 81 atoms): 6 to 28 s each on 16 vCPUs (AMD EPYC, Intel Xeon).", "HSE06 single point, 6 runs (79 to 81 atoms): 25 to 60 s each on 16 vCPUs (AMD EPYC, Intel Xeon)."]}